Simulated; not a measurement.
{"formula": "CuSiAsS", "space_group": "R3m", "property": "Seebeck coefficient against doping and temperature", "of": {"carriers": "holes"}, "method": {"name": "Boltzmann equation at a constant relaxation time, on HSE06's bands with spin–orbit coupling, as our own script fitted them to its levels and r²SCAN's", "program": "The DFT code and BoltzTraP2 26.3.1", "known_error": "In our tests on 16 doped crystals with gaps under 1 eV in r²SCAN, it missed 66 measured coefficients by 20 μV/K in the median, and nine in ten by under 70."}, "notes": ["BoltzTraP2 interpolated the bands from 581 k-points that symmetry leaves distinct, and misses further points near the edges by about 1 meV.", "Each mass is that of one parabolic band with as many holes and the same conductivity or Seebeck coefficient. Those are of the holes alone, and count the undoped crystal's own among them.", "The values without an axis are for grains of all orientations side by side.", "While one sign of carrier conducts, the coefficient depends on how the relaxation time changes with energy, and not on its length. The second set of values has scattering in proportion to the density of states, which in doped crystals missed measurements by more, nearly always falling short, and sometimes had the wrong sign.", "The highest power factor is sought among the dopings of 10¹⁷ to 10²¹ per cm³ that give the coefficient the carriers' own sign, and leave the Fermi level within 0.5 eV of the gap.", "Doping only moves the Fermi level in the static crystal's bands, which is crude at 10²¹ per cm³. Phonon drag and polarons are left out, and whether the crystal can be so doped or so heated isn't calculated.", "The remaining notes are on the crystal's structure and ground state.", "r²SCAN puts Cu's and Ag's filled d levels too high, so such a compound's gap is typically 0.6 to 1.1 eV too narrow, and can close."], "caution": "Some of these results are doubtful; see the notes after them.", "structure": {"cell": {"a": 3.774, "c": 18.503}, "sites": [["Cu", "3a", 0, 0, 0], ["Si", "3a", 0, 0, 0.4824], ["As", "3a", 0, 0, 0.8708], ["S", "3a", 0, 0, 0.3686]], "relaxed_in": "r²SCAN", "starting_structure": "a guess, made by putting other elements into another crystal's structure, and relaxing or resizing it with learned potentials"}, "values": {"net_doping_per_cm3": [1e+18, 1e+19, 1e+20, 1e+21], "seebeck_coefficient_microvolt_per_K": {"300 K": [515, 318, 139, 35], "600 K": [604, 407, 216, 70], "900 K": [486, 458, 265, 101]}, "seebeck_coefficient_with_scattering_by_density_of_states_microvolt_per_K": {"300 K": [459, 266, 100, 12], "600 K": [551, 354, 167, 28], "900 K": [402, 402, 211, 51]}, "seebeck_coefficient_by_axis_microvolt_per_K": {"a": {"300 K": [515, 318, 139, 36], "600 K": [604, 407, 216, 71], "900 K": [483, 458, 266, 103]}, "c": {"300 K": [513, 317, 139, 32], "600 K": [603, 405, 214, 60], "900 K": [505, 453, 260, 88]}}, "conductivity_over_relaxation_time_1e18_per_ohm_m_s": {"300 K": [0.053, 0.53, 5.1, 40], "600 K": [0.049, 0.49, 4.8, 39], "900 K": [0.053, 0.45, 4.4, 37]}, "conductivity_over_relaxation_time_by_axis_1e18_per_ohm_m_s": {"a": {"300 K": [0.067, 0.67, 6.5, 52], "600 K": [0.063, 0.62, 6.1, 50], "900 K": [0.069, 0.58, 5.6, 47]}, "c": {"300 K": [0.023, 0.23, 2.2, 18], "600 K": [0.021, 0.21, 2.1, 16], "900 K": [0.023, 0.19, 1.9, 15]}}, "undoped_seebeck_coefficient_microvolt_per_K": {"600 K": -334, "900 K": -262}, "undoped_seebeck_coefficient_with_scattering_by_density_of_states_microvolt_per_K": {"600 K": -449, "900 K": -313}, "undoped_seebeck_coefficient_by_axis_microvolt_per_K": {"a": {"600 K": -336, "900 K": -273}, "c": {"600 K": -325, "900 K": -187}}, "undoped_conductivity_over_relaxation_time_1e18_per_ohm_m_s": {"600 K": 0.00077, "900 K": 0.035}, "undoped_conductivity_over_relaxation_time_by_axis_1e18_per_ohm_m_s": {"a": {"600 K": 0.00099, "900 K": 0.046}, "c": {"600 K": 0.00034, "900 K": 0.014}}, "undoped_carriers_of_each_sign_per_cm3": {"600 K": 5300000000000000.0, "900 K": 2.6e+17}, "fermi_level_below_the_valence_band_top_eV": {"300 K": [-0.09, -0.03, 0.06, 0.28], "600 K": [-0.23, -0.11, 0.02, 0.27], "900 K": [-0.4, -0.22, -0.03, 0.25]}, "conductivity_mass_in_electron_masses": {"300 K": [0.54, 0.54, 0.55, 0.7], "600 K": [0.58, 0.58, 0.59, 0.73], "900 K": [0.63, 0.63, 0.64, 0.77]}, "seebeck_mass_in_electron_masses": {"300 K": [1.2, 1.2, 1.2, 1.2], "600 K": [1.2, 1.2, 1.2, 1.2], "900 K": [1.2, 1.2, 1.2, 1.2]}, "highest_power_factor_over_relaxation_time_1e10_W_per_m_K2_s": {"300 K": 9.8, "600 K": 25, "900 K": 42}, "doping_at_that_power_factor_per_cm3": {"300 K": 1e+20, "600 K": 3e+20, "900 K": 4e+20}, "seebeck_coefficient_at_that_power_factor_microvolt_per_K": {"300 K": 139, "600 K": 145, "900 K": 151}, "gap_of_these_bands_eV": 0.99}, "ground_state": {"method": "r²SCAN", "program": "dft", "energy_above_hull_meV_per_atom": 0, "magnetic_order": "none"}, "notes_on_the_results": {"notes": ["The bands are r²SCAN's, corrected by a fit to HSE06's own levels at 64 k-points. Near the edges the fit misses a point that is left out of it by about 3 meV, on average.", "The bands have a gap of 0.99 eV, against a gap of 0.38 eV in r²SCAN with spin–orbit coupling.", "Within 0.3 eV of their top, the valence bands have maxima at Γ (one valley, shared by 2 bands).", "The undoped crystal's own electrons and holes change the coefficient by 10 μV/K or more up to 10¹⁸ per cm³ at 900 K, and the second set's often at heavier doping and lower temperature too. Those values hang on the gap, and on giving electrons and holes the same relaxation time.", "The undoped values hang on the gap, and the coefficient above all on the assumption that electrons and holes have the same relaxation time. At 600 K they hold only for a perfect crystal, since a real one's defects can outnumber so few carriers. At 300 K the gap is too wide for the sums to give them."]}, "run_times": {"this_property": ["r²SCAN+SOC single point with band energies, 5 runs (4 atoms, 256 k-points): from 14 s (bands at 15 k-points) to 24 s (bands at 85 k-points) on 4 vCPUs (AMD EPYC), summing to 92 s.", "r²SCAN+SOC single point with band energies, 2 runs (4 atoms, 256 k-points): 16 s (bands at 178 k-points) and 26 s (bands at 256 k-points) on 16 vCPUs (AMD EPYC).", "Gaussian-process model of a hybrid's correction to the bands, 3 runs: 2 to 3 s each on 4 vCPUs (AMD EPYC), summing to 7 s.", "HSE06+SOC single point with band energies, 2 runs (4 atoms, 108 k-points, light settings): 69 s (bands at 20 k-points) and 71 s (bands at 28 k-points) on 16 vCPUs (AMD EPYC).", "BoltzTraP2, band interpolation and Boltzmann transport (4 atoms, 10 bands, 581 irreducible k-points): 44 s on 4 vCPUs (AMD EPYC).", "BoltzTraP2, band interpolation and search for valleys (4 atoms, 10 bands, 581 irreducible k-points): 41 s on 4 vCPUs (AMD EPYC).", "Together these used 61 vCPU-minutes."]}}